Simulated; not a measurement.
{"title": "Diffusion of Ir through V₂AlC, as an interstitial", "series": ["Guests in V₂AlC, between the sites", "Ir in conducting carbides, between the sites"], "method": "Plane-wave PAW DFT in our DFT code, in a neutral periodic cell of the ideal crystal, of fixed size, at 0 K, with no zero-point energy or spin–orbit coupling. The learned potential PET-OMat-S 1.0 proposed starting structures, and gives none of the values. r²SCAN relaxed them with quicker settings: a 2×2×2 k-mesh, a smearing of 0.2 eV, coarser grids, larger cores for a host's late metals, and plane waves that fade out around 390 eV. r²SCAN's energies are single points at those structures, on a 6×6×5 mesh (interpolated from a coarser one) with that cutoff at 570 eV and a search for lower electronic and magnetic states, and are extrapolated from a smearing of 0.1 eV to none. PBEsol, RPBE and optB86b-vdW gave single points on the coarse mesh, with spin only where r²SCAN has moments and with those structures stretched to each one's own lattice, and take r²SCAN's correction for the mesh.", "search": "The potential found 24 forms and tried 69 paths between them. r²SCAN then made 26 relaxations, screened the saddles that could matter by single points, and made 19 climbing-image elastic bands, from bent starts. No saddle's vibrations were calculated. The search lets the guest push out a host atom that stays near, but adds no other defect to the ideal crystal. This is diffusion through the perfect lattice, while in a real film grain boundaries are often much faster.", "definitions": "The migration barrier is the highest saddle of the lowest path found on which the guest can travel without end, over the defect's lowest form. The highest saddle over the guest's own element is the solution energy plus the barrier. The guest comes from face-centred cubic Ir. The host's formation energy takes its carbon from diamond. A relaxation volume is by how much the defect would swell the crystal at a fixed shape (which the bulk modulus also assumes), and directions are on the conventional cell's three axes.", "known_errors": "Interstitials' barriers in compounds haven't been checked against measurements. In tests, a final mesh 1.6 times as dense moved 9 barriers by 0.01 eV on average (0.4% of their size, and 0.03 eV at most), and 21 vacancies' formation energies by 0.03 eV on average (1.4% of their size, and 0.13 eV at most). Cells of twice the size moved 14 barriers by 0.09 eV on average (3.0% of their size, and 0.39 eV at most), and 12 vacancies' formation energies by 0.07 eV on average (2.3% of their size, and 0.29 eV at most). VASP in our DFT code's place moved 7 barriers by 0.01 eV on average (0.3% of their size, and 0.02 eV at most), and 4 vacancies' formation energies by 0.01 eV on average (0.3% of their size, and 0.02 eV at most). The search can miss a lower path or form. Of 53 routes that a test searched again, twice as hard and with other potentials, 4 ended with a saddle or a resting form over 0.1 eV lower, and 2 with one that much higher, by up to 23% of the barrier. ", "host": {"name": "V₂AlC", "structure": "layered MAX phase", "space_group": "P6_3/mmc (194)", "r²SCAN lattice constants, Å": [2.886, 2.886, 13.119], "r²SCAN bulk modulus, GPa": 185, "supercell": "128 sites, at least 11.54 Å from their images", "formation energy, eV per atom": {"r²SCAN": -0.62, "PBEsol": -0.58, "RPBE": -0.56, "optB86b-vdW": -0.57}}, "values": {"migration barrier, eV": {"r²SCAN": 0.17, "PBEsol": 0.17, "RPBE": 0.15, "optB86b-vdW": 0.18}, "solution energy, eV": {"r²SCAN": 2.32, "PBEsol": 2.48, "RPBE": 2.17, "optB86b-vdW": 2.25}, "highest saddle over the guest's own element, eV": {"r²SCAN": 2.49, "PBEsol": 2.65, "RPBE": 2.32, "optB86b-vdW": 2.43}, "directions": "That barrier is for travel within the (0 0 1) plane or any equivalent.", "migration barrier in all three dimensions (an upper bound), eV": {"r²SCAN": 6.13, "PBEsol": 5.98, "RPBE": 5.76, "optB86b-vdW": 5.9}, "agreement": "r²SCAN, PBEsol, RPBE and optB86b-vdW put the migration barrier from 0.15 to 0.18 eV, a spread of 18% of r²SCAN's value."}, "rates": {"about": "Each is log₁₀ of a rate in s⁻¹, as ν exp(−E/kT) with that functional's energy. ν is 4.4 THz, the frequency in a sine-shaped well of the limiting hop's r²SCAN height, length and mass. That leaves out the entropy and the number of equivalent hops, which can add two or more decades, and an error of 0.1 eV is 0.75 decades at 400 °C. Where the barrier is under a few kT, this law doesn't hold.", "one interstitial's passages over the highest saddle": {"100 °C": {"r²SCAN": 10.3, "PBEsol": 10.3, "RPBE": 10.6, "optB86b-vdW": 10.3}, "400 °C": {"r²SCAN": 11.3, "PBEsol": 11.4, "RPBE": 11.5, "optB86b-vdW": 11.3}, "800 °C": {"r²SCAN": 11.8, "PBEsol": 11.8, "RPBE": 11.9, "optB86b-vdW": 11.8}}}, "the lowest form, in r²SCAN": {"form": "The guest lies off the sites, 0.95 Å from the nearest. Empty or shared site: Al (1.0 Å from the guest). An atom of Al lies off the sites, 2.25 Å from the guest.", "guest's nearest atoms' distances, Å": {"Al": [2.25, 2.32, 2.49, 2.59], "V": [2.48, 2.48, 2.84, 2.84]}, "guest's moment, μB": 0.0, "relaxation volume, Å³": 17.8, "atoms around the guest (x y z from it, Å)": "Al 1.57 -1.60 0.00; Al -1.29 1.92 0.00; V -1.14 -0.02 -2.21; V -1.14 -0.02 2.21; Al 1.87 1.65 0.00; Al -2.44 -0.87 0.00; V 1.82 -0.05 2.18; V 1.82 -0.05 -2.18; V 0.33 2.41 -2.14; V 0.33 2.41 2.14; V 0.34 -2.56 2.13; V 0.34 -2.57 -2.13; C 0.34 0.77 -3.29; C 0.34 0.77 3.29"}, "the highest saddle, in r²SCAN": {"on a hop in which": "an atom of Al moves 1.26 Å", "that atom's nearest atoms' distances, Å": {"Ir": [2.21], "Al": [2.33, 2.57, 2.77], "V": [2.54, 2.54, 2.77, 2.77]}, "guest's nearest atoms' distances, Å": {"Al": [2.21, 2.22, 2.34, 2.84], "V": [2.56, 2.56, 2.78, 2.78]}, "guest's moment, μB": 0.0, "relaxation volume, Å³": 19.0, "atoms around the guest (x y z from it, Å)": "Al 1.32 -1.78 0.00; Al -0.54 2.16 0.00; Al -2.14 -0.95 0.00; V 1.04 0.83 -2.19; V 1.04 0.83 2.19; V -0.40 -1.69 -2.16; V -0.40 -1.69 2.16; Al 2.39 1.53 0.00; V -1.81 0.81 -2.15; V -1.81 0.81 2.15; C -0.39 -0.03 -3.30; C -0.39 -0.03 3.30"}, "path": {"about": "Energies here are r²SCAN's with the quicker settings, over form A, which is the lowest with the final ones. These hops can be repeated without end, and each round advances the guest by 2.89 Å along [1 1 0] on average.", "forms": {"A": {"energy, eV": 0.0, "form": "The guest lies off the sites, 0.95 Å from the nearest. Empty or shared site: Al (1.0 Å from the guest). An atom of Al lies off the sites, 2.25 Å from the guest."}, "B": {"energy, eV": 0.07, "form": "The guest lies off the sites, 1.66 Å from the nearest."}}, "hops": [{"from": "A", "to": "B", "in which": "an atom of Al moves 1.26 Å", "top, eV": 0.17}, {"from": "B", "to": "A", "in which": "an atom of Al moves 1.26 Å", "top, eV": 0.17}, {"from": "A", "to": "A", "in which": "the guest moves 1.21 Å", "top, eV": 0.16}]}, "run_times": ["r²SCAN relaxation of the perfect supercell, in our DFT code (128 atoms): 65 s on 16 vCPUs (AMD EPYC).", "r²SCAN single points at the full cutoff, on the fine mesh with a search for lower electronic states, and on the coarse mesh, in our DFT code, 7 runs (128 to 129 atoms): 55 to 109 s each on one H100.", "single points in PBEsol, RPBE, optB86b-vdW, in our DFT code, 2 runs (128 to 129 atoms): 13 to 75 s each on one H100.", "relaxations of a reference crystal or molecule in each functional, in our DFT code, 10 runs (1 to 8 atoms): 5 to 66 s each on 8 vCPUs (AMD EPYC, AMD EPYC 9755).", "a search for forms and paths with the learned potential PET-OMat-S 1.0, which only proposes structures (129 atoms): 1,589 s on 8 vCPUs (AMD EPYC).", "a stretch of the search for the lowest path, which is many r²SCAN relaxations and elastic bands, in our DFT code (129 atoms): 835 s on one H100."]}